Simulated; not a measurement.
{"material": "Pnma SrTa₂O₆(100) on F-43m ZnS(110)", "family": "junctions of semiconductors and insulators", "design": {"substrate": "ZnS", "film": "SrTa2O6", "fit": 1}, "method": "One abrupt interface between two stoichiometric slabs in vacuum, at 0 K, with the film strained to the substrate. Indices are on the axes of each space group's standard setting. Each crystal was relaxed beforehand in r²SCAN+rVV10 in VASP. The learned potential PET-MAD ranked its faces and endings, and with D3 chose the arrangement, and but for magnetic metals and some other magnets set the film's thinning and inner displacements and each slab's far face, which DFT holds as they are. r²SCAN+rVV10 in our DFT code (PAW, 480 eV, dipole correction) relaxed up to 6 Å on each side of the interface, and the same atoms of each slab alone, for up to three pairs of endings. The values are those of the pair with the highest work of separation less the cost of its two cuts, which is the potential's less what the bare slabs gain in DFT. Band edges are those of the unstrained bulk crystals in HSE06, plus any spin–orbit shift from r²SCAN in VASP, lined up by the atoms' potentials in each slab's middle, and followed to the interface along any field there.", "check_against_measurements": {"summary": "The valence offsets were compared with published measurements on 103 pairs, whatever face was measured, and the conduction offsets on 40, many of them derived from measured gaps. They were 0.91 and 0.93 eV off (root mean square). Half of the valence offsets were within 0.38 eV, but 19 missed by over 1 eV, and the worst by 3.9 eV. Sorted afterwards, those with a face that is said to be made neutral by a partly filled plane, or with a warning of a field, did no better than predicting no change, and those with a gap of over 6 eV were about 1.2 eV off. The work and the dipole are unchecked. About a fifth of the library was added after this comparison: most of its magnets, ordered alloys and semimetals, every crystal of over 24 atoms, and those with Pr, Nd or a noble gas.", "properties": {"valence offset": {"bar": "missed, with a mean error in a change of 0.92 eV, against a bar of 0.35 and 1.76 for predicting no change", "least_change_taken_as_resolved": "0.95 eV"}, "conduction offset": {"bar": "missed, with a mean error in a change of 0.70 eV, against a bar of 0.35 and 1.42 for predicting no change", "least_change_taken_as_resolved": "0.95 eV"}}}, "known_limit": "Our DFT code often warns that a k-mesh, which is shifted off Γ, lacks the crystal's symmetry. For 107 bulk crystals with that warning, the HSE06 gaps were within 0.1 eV of VASP's. Its effect on the slabs is untested.", "warnings": ["Only those faces of SrTa₂O₆ that have small cells were tried, so it may have one of lower energy.", "Nothing tests how far the two crystals would react in time, or whether this interface could be grown. Other faces, endings or oxygen contents can give very different values."], "substrate": {"formula": "ZnS", "space_group": "F-43m", "lattice_lengths_A": [5.37, 5.37, 5.37], "face": "(110)", "cells_in_the_ending": 1, "outer_planes_before_relaxing": "ZnS, ZnS at 1.9 Å", "on_the_relaxed_bare_face": "each element's outermost atom lies at a depth of 0.0 Å for S and 0.6 Å for Zn", "hse06_gap_eV": 3.4, "r2scan_rvv10_gap_without_spin_orbit_coupling_eV": 2.7, "spin_orbit_coupling_included": true, "bare_ionisation_energy_eV": 6.79, "bare_electron_affinity_eV": 3.39}, "film": {"formula": "SrTa2O6", "space_group": "Pnma", "lattice_lengths_A": [11.004, 7.622, 5.608], "face": "(100)", "cells_in_the_ending": 1, "outer_planes_before_relaxing": "SrO₂, Ta₂O₂ at 1.3 Å, O₂ at 2.1 Å, O₂ at 2.9 Å", "on_the_relaxed_bare_face": "each element's outermost atom lies at a depth of 0.0 Å for O, 0.2 Å for Sr and 1.2 Å for Ta", "note": "The lattice lengths are the unstrained crystal's, and the bare levels the strained film's.", "hse06_gap_eV": 4.8, "r2scan_rvv10_gap_without_spin_orbit_coupling_eV": 3.81, "spin_orbit_coupling_included": true, "bare_ionisation_energy_eV": 7.43, "bare_electron_affinity_eV": 2.63}, "fit": "1 cell of SrTa₂O₆(100) on 2 of ZnS(110), with [001] along [001], in 40.8 Å² and 112 atoms; the film is strained by −0.4% and −4.2% in the plane and +2.4% along its normal", "values": {"valence_offset_eV": -3.0, "conduction_offset_eV": -1.6, "work_of_separation_J_per_m2": 1.02, "shortest_distance_across_A": 2.05, "interface_dipole_eV": -2.36, "alignment": "staggered (type II), with the lower conduction edge in SrTa₂O₆ and the higher valence edge in ZnS"}, "standard_errors": {}, "definitions": {"valence_offset_eV": "The film's valence edge less the substrate's.", "conduction_offset_eV": "The film's conduction edge less the substrate's.", "work_of_separation_J_per_m2": "The energy to part the interface into two relaxed slabs, with the film still strained.", "shortest_distance_across_A": "The shortest distance between an atom of the substrate and one of the film.", "interface_dipole_eV": "How far joining raises the film's levels against the substrate's, from where a common vacuum level puts them."}, "search": ["the learned potential PET-MAD, with D3's dispersion, relaxed 32 placings, and has a work of separation of 1.01 J/m² for this one", "ZnS ends, before relaxing and in one cell of its face, in ZnS, ZnS at 1.9 Å", "SrTa₂O₆ ends, before relaxing and in one cell of its face, in SrO₂, Ta₂O₂ at 1.3 Å, O₂ at 2.1 Å, O₂ at 2.9 Å"], "other_endings": [], "bonding": "shortest distance across 2.05 Å (O–Zn, the film's atom first); contacts within 1.17 times their covalent radii and 0.7 Å of both atoms' shortest: O–Zn 4.9 per nm² at 2.05 Å, Sr–S 2.5 per nm² at 2.84 Å", "structure": {"cell_A": [[0.0, 5.37, 0.0], [-7.595, 0.0, 0.0], [0.0, 0.0, 56.0]], "symbols": "Zn S Zn S Zn S Zn S Zn S Zn S Zn S Zn S Zn S Zn S Zn S Zn S Zn S Zn S Zn S Zn S Zn S Zn S Zn S Zn S O O Sr O Ta Ta O O O O O O Ta Ta O Sr O O O O Sr O Ta Ta O O O O O O Ta Ta O Sr O O O O Sr O Ta Ta O O O O O O Ta Ta O Sr O O O O Sr O Ta Ta O O O O O O Ta Ta O Sr O O", "substrate_atoms": 40, "positions_from_the_learned_potential_A": [[-1.9, 3.07, 8.13], [-0.0, 4.12, 7.56], [-3.8, 5.37, 9.5], [-1.9, 1.34, 9.6], [-1.9, 2.7, 11.51], [-3.8, 4.05, 11.46], [-0.0, 5.37, 13.38], [-1.9, 1.34, 13.38], [-1.9, 2.69, 15.28], [-0.0, 4.03, 15.28], [-3.8, 0.0, 17.18], [-1.9, 1.34, 17.18], [-1.9, 2.69, 19.07], [-3.8, 4.03, 19.07], [-3.8, 5.37, 20.99], [-1.9, 1.34, 20.95], [-1.9, 2.67, 22.87], [-3.8, 4.02, 22.87], [-3.96, 0.14, 24.63], [-1.9, 1.24, 24.68], [-5.7, 3.07, 8.13], [-3.8, 4.12, 7.56], [-7.59, 5.37, 9.5], [-5.7, 1.34, 9.6], [-5.7, 2.7, 11.51], [-7.59, 4.05, 11.46], [-3.8, 5.37, 13.38], [-5.7, 1.34, 13.38], [-5.7, 2.69, 15.28], [-3.8, 4.03, 15.28], [0.0, 0.0, 17.18], [-5.7, 1.34, 17.18], [-5.7, 2.69, 19.07], [0.0, 4.03, 19.07], [-7.59, 5.37, 20.99], [-5.7, 1.34, 20.96], [-5.7, 2.65, 22.9], [-7.59, 4.02, 22.87], [-7.43, 0.14, 24.63], [-5.7, 1.56, 24.88], [-0.08, 1.14, 48.44], [-3.67, 1.13, 48.44], [-5.67, 2.39, 48.19], [-1.88, 4.54, 47.56], [-0.09, 5.18, 47.22], [-3.66, 5.18, 47.23], [-5.67, 5.01, 47.58], [-4.1, 3.29, 46.42], [-7.25, 3.29, 46.42], [-3.42, 0.63, 45.57], [-0.33, 0.63, 45.57], [-1.88, 2.77, 44.76], [-7.52, 2.46, 44.78], [-3.82, 2.46, 44.78], [-5.67, 1.82, 44.62], [-1.87, 5.12, 43.67], [-7.3, 3.84, 43.45], [-4.04, 3.84, 43.45], [-0.24, 1.41, 42.91], [-3.51, 1.42, 42.92], [-5.67, 0.13, 42.69], [-1.87, 3.42, 41.75], [-0.0, 2.81, 41.59], [-3.71, 2.82, 41.59], [-5.67, 2.45, 41.56], [-4.16, 4.58, 40.77], [-7.18, 4.59, 40.77], [-3.38, 1.9, 39.96], [-0.37, 1.9, 39.96], [-1.87, 5.13, 39.17], [-7.5, 0.13, 39.14], [-3.79, 0.12, 39.14], [-5.66, 0.73, 38.98], [-1.88, 2.82, 38.04], [-7.31, 4.1, 37.81], [-4.04, 4.1, 37.81], [-0.24, 1.15, 37.28], [-3.51, 1.15, 37.28], [-5.67, 2.43, 37.06], [-1.88, 4.52, 36.12], [-0.04, 5.12, 35.96], [-3.74, 5.12, 35.96], [-5.67, 0.11, 35.93], [-4.17, 3.35, 35.13], [-7.18, 3.35, 35.13], [-3.38, 0.67, 34.33], [-0.37, 0.66, 34.33], [-1.88, 2.8, 33.53], [-7.55, 2.44, 33.5], [-3.84, 2.43, 33.5], [-5.68, 1.83, 33.34], [-1.88, 5.11, 32.41], [-7.31, 3.83, 32.18], [-4.04, 3.83, 32.18], [-0.25, 1.42, 31.63], [-3.51, 1.42, 31.63], [-5.68, 0.15, 31.49], [-1.88, 3.4, 30.51], [-0.01, 2.83, 30.33], [-3.73, 2.83, 30.33], [-5.67, 2.43, 30.32], [-4.19, 4.62, 29.61], [-7.16, 4.62, 29.61], [-3.39, 2.1, 28.58], [-0.36, 2.1, 28.57], [-1.88, 5.32, 28.18], [-7.51, 0.25, 28.06], [-3.85, 0.24, 28.06], [-5.68, 0.8, 27.93], [-1.88, 3.22, 26.73], [-7.52, 4.66, 26.48], [-3.84, 4.65, 26.49]], "relaxed_positions_A": [[-1.9, 3.07, 8.13], [-0.0, 4.12, 7.56], [-3.8, 5.37, 9.5], [-1.9, 1.34, 9.6], [-1.9, 2.7, 11.51], [-3.8, 4.05, 11.46], [0.0, 5.37, 13.38], [-1.9, 1.34, 13.38], [-1.9, 2.69, 15.28], [0.0, 4.03, 15.28], [-3.8, 0.0, 17.18], [-1.9, 1.34, 17.18], [-1.9, 2.69, 19.07], [-3.8, 4.03, 19.07], [-3.79, 5.36, 20.98], [-1.9, 1.34, 20.97], [-1.9, 2.66, 22.88], [-3.8, 4.01, 22.88], [-3.96, 0.12, 24.64], [-1.89, 1.23, 24.72], [-5.7, 3.07, 8.13], [-3.8, 4.12, 7.56], [-7.59, 5.37, 9.5], [-5.7, 1.34, 9.6], [-5.7, 2.7, 11.51], [-7.59, 4.05, 11.46], [-3.8, 5.37, 13.38], [-5.7, 1.34, 13.38], [-5.7, 2.69, 15.28], [-3.8, 4.03, 15.28], [0.0, 0.0, 17.18], [-5.7, 1.34, 17.18], [-5.7, 2.69, 19.07], [0.0, 4.03, 19.07], [-7.6, 5.36, 20.98], [-5.69, 1.33, 20.97], [-5.69, 2.65, 22.87], [-7.59, 4.01, 22.88], [-7.42, 0.12, 24.63], [-5.69, 1.56, 24.87], [-0.08, 1.18, 48.45], [-3.68, 1.17, 48.45], [-5.68, 2.43, 48.2], [-1.88, 4.58, 47.57], [-0.1, 5.22, 47.23], [-3.67, 5.22, 47.23], [-5.68, 5.05, 47.59], [-4.11, 3.34, 46.43], [-7.25, 3.34, 46.43], [-3.43, 0.67, 45.58], [-0.33, 0.67, 45.58], [-1.88, 2.81, 44.77], [-7.53, 2.5, 44.79], [-3.83, 2.5, 44.79], [-5.68, 1.87, 44.63], [-1.88, 5.16, 43.67], [-7.31, 3.88, 43.45], [-4.05, 3.88, 43.46], [-0.25, 1.45, 42.92], [-3.52, 1.46, 42.92], [-5.68, 0.18, 42.7], [-1.88, 3.46, 41.76], [-0.01, 2.85, 41.6], [-3.72, 2.86, 41.6], [-5.68, 2.49, 41.57], [-4.17, 4.62, 40.77], [-7.18, 4.63, 40.77], [-3.39, 1.94, 39.97], [-0.37, 1.94, 39.97], [-1.88, 5.17, 39.17], [-7.51, 0.17, 39.14], [-3.8, 0.16, 39.14], [-5.67, 0.77, 38.98], [-1.88, 2.86, 38.04], [-7.31, 4.14, 37.82], [-4.04, 4.14, 37.82], [-0.24, 1.19, 37.29], [-3.51, 1.19, 37.29], [-5.68, 2.47, 37.06], [-1.89, 4.56, 36.13], [-0.04, 5.16, 35.97], [-3.75, 5.17, 35.97], [-5.68, 0.15, 35.94], [-4.17, 3.39, 35.14], [-7.19, 3.39, 35.14], [-3.39, 0.71, 34.34], [-0.37, 0.7, 34.34], [-1.88, 2.84, 33.54], [-7.56, 2.48, 33.51], [-3.85, 2.47, 33.51], [-5.69, 1.87, 33.35], [-1.88, 5.15, 32.41], [-7.31, 3.87, 32.19], [-4.04, 3.87, 32.19], [-0.26, 1.47, 31.65], [-3.51, 1.46, 31.65], [-5.68, 0.19, 31.5], [-1.88, 3.44, 30.52], [-0.02, 2.87, 30.33], [-3.74, 2.87, 30.33], [-5.68, 2.46, 30.32], [-4.2, 4.66, 29.62], [-7.16, 4.67, 29.62], [-3.39, 2.13, 28.6], [-0.37, 2.13, 28.59], [-1.88, 5.34, 28.18], [-7.51, 0.27, 28.05], [-3.85, 0.27, 28.05], [-5.68, 0.84, 27.94], [-1.88, 3.25, 26.72], [-7.5, 4.65, 26.5], [-3.87, 4.65, 26.5]], "largest_force_eV_per_A": 0.054}, "notes_on_the_results": {"warnings": ["In the slab of SrTa₂O₆, the elements' potentials have shifted from the bulk's by amounts that differ by 0.49 eV, and their mean places its edges."]}, "run_times": ["structure search with the learned potential PET-MAD and D3 (112 atoms): 192 s on 16 vCPUs (AMD EPYC).", "r²SCAN+rVV10 potentials and edges of a bulk crystal in our DFT code, 2 runs (2 to 36 atoms): 4 to 10 s each on 16 vCPUs (AMD EPYC).", "HSE06 band edges of a bulk crystal in our DFT code (2 atoms): 9 s on 16 vCPUs (Intel Xeon).", "HSE06 band edges of a bulk crystal in our DFT code (36 atoms): 20 s on 60 vCPUs (AMD EPYC).", "r²SCAN+rVV10 relaxation of a slab in our DFT code, 3 runs (40 to 112 atoms): 23 to 343 s each on 16 vCPUs (AMD EPYC, Intel Xeon).", "r²SCAN+rVV10 single point of a slab in our DFT code, 3 runs (40 to 112 atoms): 21 to 154 s each on 16 vCPUs (AMD EPYC, Intel Xeon)."]}